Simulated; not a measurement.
{"material": "R-3c CaCO₃(21-34) on R-3 In₆WO₁₂(12-3-1)", "family": "junctions of semiconductors and insulators", "design": {"substrate": "In6WO12", "film": "CaCO3", "fit": 1}, "method": "One abrupt interface between two stoichiometric slabs in vacuum, at 0 K, with the film strained to the substrate. Indices are on the axes of each space group's standard setting. Each crystal was relaxed beforehand in r²SCAN+rVV10 in VASP. The learned potential PET-MAD ranked its faces and endings, and with D3 chose the arrangement, and but for magnetic metals and some other magnets set the film's thinning and inner displacements and each slab's far face, which DFT holds as they are. r²SCAN+rVV10 in our DFT code (PAW, 480 eV, dipole correction) relaxed up to 6 Å on each side of the interface, and the same atoms of each slab alone, for up to three pairs of endings. The values are those of the pair with the highest work of separation less the cost of its two cuts, which is the potential's less what the bare slabs gain in DFT. Band edges are those of the unstrained bulk crystals in HSE06, plus any spin–orbit shift from r²SCAN in VASP, lined up by the atoms' potentials in each slab's middle, and followed to the interface along any field there.", "check_against_measurements": {"summary": "The valence offsets were compared with published measurements on 103 pairs, whatever face was measured, and the conduction offsets on 40, many of them derived from measured gaps. They were 0.91 and 0.93 eV off (root mean square). Half of the valence offsets were within 0.38 eV, but 19 missed by over 1 eV, and the worst by 3.9 eV. Sorted afterwards, those with a face that is said to be made neutral by a partly filled plane, or with a warning of a field, did no better than predicting no change, and those with a gap of over 6 eV were about 1.2 eV off. The work and the dipole are unchecked. About a fifth of the library was added after this comparison: most of its magnets, ordered alloys and semimetals, every crystal of over 24 atoms, and those with Pr, Nd or a noble gas.", "properties": {"valence offset": {"bar": "missed, with a mean error in a change of 0.92 eV, against a bar of 0.35 and 1.76 for predicting no change", "least_change_taken_as_resolved": "0.95 eV"}, "conduction offset": {"bar": "missed, with a mean error in a change of 0.70 eV, against a bar of 0.35 and 1.42 for predicting no change", "least_change_taken_as_resolved": "0.95 eV"}}}, "known_limit": "Our DFT code often warns that a k-mesh, which is shifted off Γ, lacks the crystal's symmetry. For 107 bulk crystals with that warning, the HSE06 gaps were within 0.1 eV of VASP's. Its effect on the slabs is untested.", "warnings": ["Nothing tests how far the two crystals would react in time, or whether this interface could be grown. Other faces, endings or oxygen contents can give very different values."], "caution": "Some of these results are doubtful; see the notes after them.", "substrate": {"formula": "In6WO12", "space_group": "R-3", "lattice_lengths_A": [9.497, 9.497, 8.948], "face": "(12-3-1)", "cells_in_the_ending": 1, "outer_planes_before_relaxing": "O, O at 0.8 Å, O₃ at 1.2 Å, In₃WO at 1.7 Å (the cut goes through a plane of O₂, and leaves it partly filled, with O)", "on_the_relaxed_bare_face": "each element's outermost atom lies at a depth of 0.0 Å for O, 1.5 Å for W and 1.6 Å for In", "hse06_gap_eV": 3.72, "r2scan_rvv10_gap_without_spin_orbit_coupling_eV": 2.7, "spin_orbit_coupling_included": true, "bare_ionisation_energy_eV": 7.97, "bare_electron_affinity_eV": 4.25}, "film": {"formula": "CaCO3", "space_group": "R-3c", "lattice_lengths_A": [5.006, 5.006, 16.782], "face": "(21-34)", "cells_in_the_ending": 1, "outer_planes_before_relaxing": "O, O at 0.4 Å, O at 0.8 Å, Ca₂C₂ at 1.2 Å", "on_the_relaxed_bare_face": "each element's outermost atom lies at a depth of 0.0 Å for O, 0.5 Å for C and 0.6 Å for Ca", "note": "The lattice lengths are the unstrained crystal's, and the bare levels the strained film's.", "hse06_gap_eV": 7.13, "r2scan_rvv10_gap_without_spin_orbit_coupling_eV": 5.76, "spin_orbit_coupling_included": false, "bare_ionisation_energy_eV": 7.36, "bare_electron_affinity_eV": 0.22}, "fit": "1 cell of CaCO₃(21-34) on 1 of In₆WO₁₂(12-3-1), with [01-1-1] along [1-10-1], in 79.3 Å² and 253 atoms; the film is strained by +2.6% and −2.8% in the plane and +0.5% along its normal", "values": {"valence_offset_eV": 0.53, "conduction_offset_eV": 3.94, "work_of_separation_J_per_m2": 1.12, "shortest_distance_across_A": 2.08, "interface_dipole_eV": -0.08, "alignment": "staggered (type II), with the lower conduction edge in In₆WO₁₂ and the higher valence edge in CaCO₃"}, "standard_errors": {}, "definitions": {"valence_offset_eV": "The film's valence edge less the substrate's.", "conduction_offset_eV": "The film's conduction edge less the substrate's.", "work_of_separation_J_per_m2": "The energy to part the interface into two relaxed slabs, with the film still strained.", "shortest_distance_across_A": "The shortest distance between an atom of the substrate and one of the film.", "interface_dipole_eV": "How far joining raises the film's levels against the substrate's, from where a common vacuum level puts them."}, "search": ["the learned potential PET-MAD, with D3's dispersion, relaxed 32 placings of 2 pairs of endings, and has a work of separation of 1.10 J/m² for this one", "In₆WO₁₂ ends, before relaxing and in one cell of its face, in O, O at 0.8 Å, O₃ at 1.2 Å, In₃WO at 1.7 Å (the cut goes through a plane of O₂, and leaves it partly filled, with O)", "CaCO₃ ends, before relaxing and in one cell of its face, in O, O at 0.4 Å, O at 0.8 Å, Ca₂C₂ at 1.2 Å"], "other_endings": ["in the same DFT with In₆WO₁₂ ending in O₂, O₃ at 0.4 Å, In₃WO at 0.9 Å, In₃O at 1.3 Å, which ranks 0.14 J/m² behind: valence offset +0.46 eV, conduction offset +3.87 eV, dipole −0.40 eV and work of separation 0.97 J/m², with a bare ionisation energy of 8.22 eV for In₆WO₁₂ and O–In nearest across (its joined cell's furthest atom, of O, moved 2.32 Å; less sure, for a rearranged joined cell and a rearranged bare slab)"], "bonding": "shortest distance across 2.08 Å (O–In, the film's atom first); contacts within 1.17 times their covalent radii and 0.7 Å of both atoms' shortest: O–In 5.0 per nm² at 2.08–2.39 Å, Ca–O 8.8 per nm² at 2.29–2.81 Å", "structure": {"cell_A": [[6.242, 0.0, 0.0], [-2.948, 12.711, 0.0], [0.0, 0.0, 53.76]], "symbols": "O O O O O O In In In W In In In O O O O O O O O O O O O In In In W In In In O O O O O O O O O O O O In In In W In In In O O O O O O O O O O O O In In In W In In In O O O O O O O O O O O O In In In W In In In O O O O O O O O O O O O In In In W In In In O O O O O O O O O O O O In In In W In In In O O O O O O O O O Ca Ca C C O O O O O O Ca Ca C C O O O O O O Ca Ca C C O O O O O O Ca Ca C C O O O O O O Ca Ca C C O O O O O O Ca Ca C C O O O O O O Ca Ca C C O O O O O O Ca Ca C C O O O O O O Ca Ca C C O O O O O O Ca Ca C C O O O O O O Ca Ca C C O O O O O O Ca Ca C C O O O", "substrate_atoms": 133, "positions_from_the_learned_potential_A": [[-0.43, 6.38, 7.2], [5.17, 1.59, 8.13], [1.93, 10.65, 8.29], [2.1, 3.28, 8.39], [1.59, 7.75, 8.5], [-0.89, 8.85, 8.51], [2.85, 12.51, 8.97], [3.26, 9.07, 8.86], [0.14, 3.16, 9.07], [-0.07, 7.03, 8.74], [0.06, 10.64, 9.19], [2.86, 5.11, 9.18], [3.34, 1.87, 9.29], [0.66, 5.33, 9.42], [4.22, 6.69, 9.37], [-1.97, 11.1, 9.56], [4.47, 3.67, 9.74], [0.9, 12.63, 9.92], [0.83, 1.27, 10.05], [0.08, 7.44, 10.93], [3.11, 8.87, 10.92], [2.82, 5.25, 11.27], [0.09, 10.4, 11.3], [2.84, 2.14, 11.46], [0.36, 3.43, 11.59], [4.12, 7.12, 11.64], [4.28, 3.76, 11.84], [-1.96, 10.51, 11.82], [1.0, 1.67, 11.96], [0.91, 5.64, 11.98], [0.89, 12.36, 12.05], [1.25, 8.91, 12.14], [-1.31, 12.57, 12.26], [5.47, 1.14, 12.35], [-1.09, 5.58, 12.63], [2.41, 10.86, 12.62], [2.16, 7.23, 12.94], [-1.4, 8.67, 13.04], [1.35, 2.01, 13.79], [4.11, 3.4, 13.85], [0.85, 12.51, 14.16], [1.09, 5.03, 14.2], [0.81, 9.43, 14.34], [-1.62, 10.76, 14.58], [4.97, 1.66, 14.66], [2.34, 10.97, 14.75], [-0.94, 5.09, 14.76], [-0.98, 8.97, 14.87], [1.93, 0.14, 14.98], [1.93, 6.96, 14.99], [2.26, 3.56, 15.08], [-0.34, 7.17, 15.16], [3.47, 8.51, 15.4], [6.14, 0.19, 15.54], [3.43, 5.42, 15.58], [3.12, 1.82, 15.89], [-0.37, 3.21, 15.95], [-0.62, 9.3, 16.73], [2.14, 10.7, 16.79], [1.83, 7.09, 17.1], [-0.88, 12.32, 17.14], [1.79, 4.01, 17.28], [-0.64, 5.34, 17.52], [3.0, 8.95, 17.6], [3.32, 5.55, 17.68], [3.33, 12.38, 17.7], [-0.0, 3.55, 17.81], [-0.04, 7.43, 17.92], [2.92, 1.54, 17.93], [0.29, 10.86, 18.01], [0.64, 1.75, 18.1], [4.45, 3.09, 18.33], [4.17, 7.48, 18.47], [4.41, 0.0, 18.52], [1.15, 9.11, 18.82], [-2.33, 10.5, 18.88], [0.37, 3.89, 19.67], [3.13, 5.28, 19.72], [2.81, 1.67, 20.03], [0.11, 6.91, 20.08], [-0.17, 11.3, 20.22], [-2.6, 12.63, 20.45], [3.98, 3.53, 20.53], [4.31, 0.13, 20.62], [4.32, 6.96, 20.63], [-1.97, 10.84, 20.74], [0.94, 2.01, 20.85], [0.95, 8.84, 20.87], [1.27, 5.44, 20.95], [-1.33, 9.05, 21.03], [2.48, 10.38, 21.27], [5.15, 2.06, 21.41], [2.45, 7.29, 21.45], [2.13, 3.69, 21.76], [4.89, 5.08, 21.82], [-1.58, 11.16, 22.59], [1.1, 12.6, 22.68], [0.86, 8.95, 22.97], [1.11, 1.53, 23.01], [0.79, 5.94, 23.26], [-1.64, 7.2, 23.4], [2.0, 10.89, 23.49], [2.36, 7.46, 23.55], [5.29, 1.5, 23.56], [-0.97, 5.41, 23.61], [-1.01, 9.3, 23.77], [1.95, 3.37, 23.83], [-0.81, 12.69, 23.96], [-0.32, 3.66, 24.0], [3.45, 4.93, 24.11], [3.17, 9.37, 24.29], [3.45, 1.9, 24.45], [0.15, 10.95, 24.71], [3.1, 12.43, 24.69], [-0.81, 5.75, 25.61], [2.25, 7.1, 25.67], [1.84, 3.69, 26.01], [-0.94, 8.64, 25.91], [1.86, 0.49, 26.15], [5.66, 1.82, 26.48], [3.27, 5.4, 26.23], [3.34, 2.03, 26.54], [3.25, 8.99, 26.39], [0.05, 0.07, 26.73], [-0.04, 4.03, 26.8], [-0.07, 10.6, 26.77], [0.36, 7.29, 26.75], [-2.16, 10.88, 26.89], [1.7, 11.94, 26.98], [4.18, 3.88, 27.3], [1.36, 9.16, 27.34], [0.58, 5.69, 28.05], [0.44, 0.13, 28.49], [1.41, 11.57, 45.93], [4.06, 5.42, 46.26], [4.32, 3.19, 46.56], [5.33, 1.3, 45.71], [3.96, 7.58, 45.39], [2.52, 11.1, 45.49], [4.42, 4.25, 45.89], [1.03, 2.37, 45.31], [-2.7, 11.93, 45.33], [-0.61, 9.19, 44.87], [2.69, 9.84, 45.19], [-0.09, 7.11, 44.69], [5.01, 4.14, 44.69], [0.85, 5.0, 44.31], [-0.52, 11.53, 44.49], [1.65, 2.16, 44.21], [0.08, 8.29, 44.22], [2.71, 6.31, 43.89], [2.1, 3.19, 43.55], [4.73, 1.24, 43.51], [1.79, 1.02, 43.66], [1.38, 11.78, 43.12], [0.73, 8.58, 43.17], [2.63, 9.83, 42.77], [4.19, 3.45, 42.69], [3.38, 6.59, 42.81], [4.81, 0.19, 42.74], [-1.53, 10.77, 42.43], [3.92, 7.78, 42.72], [0.32, 5.45, 42.04], [3.59, 5.69, 41.91], [-0.03, 3.31, 41.57], [5.41, 0.23, 41.59], [1.2, 1.3, 41.32], [-0.34, 7.65, 41.28], [-1.04, 10.89, 41.24], [0.41, 4.46, 41.23], [3.16, 2.43, 40.89], [-0.6, 12.03, 40.83], [2.12, 9.9, 40.49], [-0.98, 9.85, 40.46], [1.73, 7.73, 40.13], [0.92, 4.62, 40.06], [2.92, 5.7, 39.71], [1.44, 12.05, 39.71], [3.66, 2.53, 39.7], [2.17, 8.87, 39.72], [-1.33, 6.78, 39.35], [4.09, 3.68, 39.29], [0.57, 1.55, 38.96], [3.72, 1.5, 38.92], [-2.76, 12.08, 38.59], [2.66, 8.97, 38.53], [-1.58, 10.06, 38.18], [-0.1, 3.7, 38.17], [-0.83, 6.89, 38.16], [0.63, 0.52, 38.18], [0.42, 11.14, 37.82], [-0.4, 8.03, 37.76], [2.32, 5.91, 37.42], [-0.77, 5.86, 37.39], [1.94, 3.73, 37.06], [1.12, 0.62, 36.99], [3.12, 1.71, 36.64], [1.65, 8.06, 36.64], [0.92, 11.25, 36.63], [2.38, 4.88, 36.65], [5.12, 2.79, 36.28], [1.35, 12.39, 36.22], [-2.17, 10.27, 35.89], [0.98, 10.22, 35.86], [3.69, 8.09, 35.52], [2.87, 4.98, 35.46], [-1.37, 6.07, 35.11], [-2.85, 12.42, 35.1], [-0.63, 2.9, 35.09], [-2.11, 9.24, 35.11], [0.63, 7.15, 34.75], [-0.19, 4.04, 34.69], [2.53, 1.92, 34.35], [5.67, 1.87, 34.32], [-0.8, 12.45, 33.99], [-1.62, 9.34, 33.94], [0.37, 10.46, 33.54], [1.86, 4.15, 33.5], [1.1, 7.3, 33.55], [2.54, 0.89, 33.57], [2.38, 11.48, 33.22], [1.59, 8.44, 33.19], [4.2, 6.25, 32.86], [1.07, 6.32, 32.74], [4.01, 4.07, 32.4], [2.98, 1.0, 32.37], [5.09, 1.83, 32.04], [3.69, 8.47, 32.0], [2.94, 11.56, 32.06], [4.4, 5.25, 32.08], [0.79, 2.93, 31.84], [-2.67, 12.62, 31.75], [-0.54, 10.53, 31.4], [2.85, 10.56, 31.24], [-0.35, 8.62, 30.29], [4.95, 5.44, 30.93], [0.64, 6.49, 30.31], [2.02, 0.13, 30.28], [1.44, 3.33, 30.81], [-0.32, 9.89, 30.3], [2.79, 7.4, 30.13], [1.75, 4.58, 30.74], [4.89, 2.36, 29.69], [1.86, 2.54, 29.91], [4.4, 0.25, 30.17], [-0.11, 10.62, 29.24], [2.34, 10.83, 28.99], [3.62, 4.27, 29.46], [3.35, 7.49, 28.97], [4.3, 1.27, 29.4], [3.7, 8.64, 28.53], [3.59, 6.41, 28.29], [3.46, 1.15, 28.43]], "relaxed_positions_A": [[-0.43, 6.38, 7.2], [5.17, 1.59, 8.13], [1.93, 10.65, 8.29], [2.1, 3.28, 8.39], [1.59, 7.75, 8.5], [-0.89, 8.85, 8.51], [2.85, 12.51, 8.97], [3.26, 9.07, 8.86], [0.14, 3.16, 9.07], [-0.07, 7.03, 8.74], [0.06, 10.64, 9.19], [2.86, 5.11, 9.18], [3.34, 1.87, 9.29], [0.66, 5.33, 9.42], [4.22, 6.69, 9.37], [-1.97, 11.1, 9.56], [4.47, 3.67, 9.74], [0.9, 12.63, 9.92], [0.83, 1.27, 10.05], [0.08, 7.44, 10.93], [3.11, 8.87, 10.92], [2.82, 5.25, 11.27], [0.09, 10.4, 11.3], [2.84, 2.14, 11.46], [0.36, 3.43, 11.59], [4.12, 7.12, 11.64], [4.28, 3.76, 11.84], [-1.96, 10.51, 11.82], [1.0, 1.67, 11.96], [0.91, 5.64, 11.98], [0.89, 12.36, 12.05], [1.25, 8.91, 12.14], [-1.31, 12.57, 12.26], [5.47, 1.14, 12.35], [-1.09, 5.58, 12.63], [2.41, 10.86, 12.62], [2.16, 7.23, 12.94], [-1.4, 8.67, 13.04], [1.35, 2.01, 13.79], [4.11, 3.4, 13.85], [0.85, 12.51, 14.16], [1.09, 5.03, 14.2], [0.81, 9.43, 14.34], [-1.62, 10.76, 14.58], [4.97, 1.66, 14.66], [2.34, 10.97, 14.75], [-0.94, 5.09, 14.76], [-0.98, 8.97, 14.87], [1.93, 0.14, 14.98], [1.93, 6.96, 14.99], [2.26, 3.56, 15.08], [-0.34, 7.17, 15.16], [3.47, 8.51, 15.4], [6.14, 0.19, 15.54], [3.43, 5.42, 15.58], [3.12, 1.82, 15.89], [-0.37, 3.21, 15.95], [-0.62, 9.3, 16.73], [2.14, 10.7, 16.79], [1.83, 7.09, 17.1], [-0.88, 12.32, 17.14], [1.79, 4.01, 17.28], [-0.64, 5.34, 17.52], [3.0, 8.95, 17.6], [3.32, 5.55, 17.68], [3.33, 12.38, 17.7], [0.0, 3.55, 17.81], [-0.04, 7.43, 17.92], [2.92, 1.54, 17.93], [0.29, 10.86, 18.01], [0.64, 1.75, 18.1], [4.45, 3.09, 18.33], [4.17, 7.48, 18.47], [4.41, 0.0, 18.52], [1.15, 9.11, 18.82], [-2.33, 10.5, 18.88], [0.37, 3.89, 19.67], [3.13, 5.28, 19.72], [2.81, 1.67, 20.03], [0.11, 6.91, 20.08], [-0.17, 11.3, 20.22], [-2.6, 12.63, 20.45], [3.98, 3.53, 20.53], [4.31, 0.13, 20.62], [4.32, 6.96, 20.63], [-1.97, 10.84, 20.74], [0.94, 2.01, 20.85], [0.95, 8.84, 20.87], [1.27, 5.44, 20.95], [-1.33, 9.05, 21.03], [2.48, 10.38, 21.27], [5.15, 2.06, 21.41], [2.45, 7.29, 21.45], [2.13, 3.69, 21.76], [4.89, 5.08, 21.82], [-1.56, 11.16, 22.58], [1.1, 12.6, 22.67], [0.86, 8.95, 22.97], [1.12, 1.52, 22.99], [0.79, 5.94, 23.23], [-1.64, 7.2, 23.38], [2.0, 10.9, 23.5], [2.37, 7.45, 23.55], [5.3, 1.5, 23.57], [-0.96, 5.4, 23.63], [-1.01, 9.29, 23.78], [1.95, 3.37, 23.83], [-0.8, 12.69, 23.97], [-0.32, 3.65, 23.96], [3.44, 4.93, 24.12], [3.17, 9.37, 24.27], [3.46, 1.91, 24.45], [0.15, 10.94, 24.71], [3.12, 12.44, 24.65], [-0.79, 5.74, 25.58], [2.24, 7.1, 25.66], [1.82, 3.67, 25.99], [-0.95, 8.62, 25.9], [1.87, 0.49, 26.12], [5.67, 1.81, 26.44], [3.22, 5.39, 26.25], [3.34, 2.03, 26.54], [3.25, 8.99, 26.39], [0.06, 0.05, 26.72], [-0.05, 4.01, 26.82], [-0.07, 10.6, 26.79], [0.35, 7.29, 26.76], [-2.15, 10.88, 26.82], [1.71, 11.93, 26.96], [4.17, 3.88, 27.29], [1.36, 9.14, 27.32], [0.67, 5.67, 28.01], [0.46, 0.12, 28.47], [1.41, 11.58, 45.89], [4.06, 5.42, 46.22], [4.32, 3.2, 46.52], [5.33, 1.31, 45.67], [3.96, 7.58, 45.36], [2.52, 11.11, 45.45], [4.42, 4.25, 45.85], [1.03, 2.38, 45.27], [-2.7, 11.93, 45.29], [-0.61, 9.19, 44.83], [2.69, 9.84, 45.15], [-0.09, 7.11, 44.65], [5.01, 4.14, 44.65], [0.85, 5.01, 44.27], [-0.52, 11.54, 44.45], [1.65, 2.17, 44.17], [0.08, 8.3, 44.18], [2.72, 6.32, 43.86], [2.1, 3.2, 43.51], [4.73, 1.24, 43.47], [1.8, 1.02, 43.62], [1.38, 11.78, 43.08], [0.73, 8.59, 43.13], [2.63, 9.83, 42.73], [4.19, 3.45, 42.65], [3.38, 6.59, 42.77], [4.81, 0.2, 42.7], [-1.53, 10.78, 42.39], [3.92, 7.79, 42.68], [0.32, 5.46, 42.0], [3.59, 5.69, 41.87], [-0.03, 3.32, 41.53], [5.41, 0.23, 41.56], [1.2, 1.31, 41.28], [-0.34, 7.66, 41.24], [-1.03, 10.89, 41.2], [0.41, 4.46, 41.19], [3.16, 2.43, 40.85], [-0.6, 12.03, 40.79], [2.12, 9.9, 40.46], [-0.98, 9.86, 40.42], [1.74, 7.73, 40.09], [0.92, 4.62, 40.03], [2.92, 5.7, 39.67], [1.44, 12.06, 39.67], [3.66, 2.54, 39.66], [2.17, 8.87, 39.68], [-1.33, 6.79, 39.31], [4.09, 3.68, 39.25], [0.57, 1.55, 38.92], [3.72, 1.5, 38.89], [-2.76, 12.09, 38.55], [2.67, 8.98, 38.49], [-1.58, 10.06, 38.14], [-0.1, 3.71, 38.14], [-0.83, 6.89, 38.13], [0.63, 0.52, 38.15], [0.42, 11.15, 37.78], [-0.4, 8.04, 37.72], [2.32, 5.91, 37.39], [-0.77, 5.86, 37.35], [1.94, 3.74, 37.02], [1.12, 0.63, 36.96], [3.12, 1.71, 36.6], [1.65, 8.07, 36.6], [0.92, 11.25, 36.59], [2.38, 4.88, 36.61], [5.12, 2.8, 36.24], [1.35, 12.4, 36.18], [-2.17, 10.27, 35.85], [0.98, 10.22, 35.82], [3.69, 8.1, 35.48], [2.87, 4.99, 35.42], [-1.37, 6.07, 35.07], [-2.85, 12.43, 35.07], [-0.63, 2.9, 35.06], [-2.11, 9.24, 35.08], [0.63, 7.16, 34.71], [-0.19, 4.05, 34.65], [2.53, 1.92, 34.32], [5.67, 1.87, 34.28], [-0.8, 12.46, 33.95], [-1.62, 9.35, 33.89], [0.36, 10.47, 33.54], [1.86, 4.14, 33.48], [1.1, 7.3, 33.51], [2.55, 0.9, 33.53], [2.37, 11.48, 33.17], [1.58, 8.44, 33.14], [4.18, 6.23, 32.83], [1.09, 6.32, 32.7], [4.0, 4.07, 32.29], [2.99, 1.01, 32.33], [5.11, 1.82, 32.02], [3.67, 8.45, 32.0], [2.97, 11.56, 32.03], [4.4, 5.26, 32.02], [0.81, 2.93, 31.78], [-2.65, 12.62, 31.73], [-0.48, 10.55, 31.34], [2.9, 10.54, 31.21], [-0.33, 8.64, 30.22], [4.97, 5.49, 30.89], [0.66, 6.52, 30.32], [2.05, 0.13, 30.28], [1.44, 3.33, 30.75], [-0.31, 9.91, 30.25], [2.83, 7.38, 30.09], [1.73, 4.59, 30.67], [4.91, 2.36, 29.64], [1.88, 2.55, 29.86], [4.44, 0.24, 30.14], [-0.11, 10.65, 29.17], [2.33, 10.84, 29.01], [3.64, 4.28, 29.48], [3.4, 7.5, 28.95], [4.32, 1.26, 29.37], [3.69, 8.67, 28.53], [3.68, 6.45, 28.25], [3.46, 1.12, 28.41]], "largest_force_eV_per_A": 0.195}, "notes_on_the_results": {"warnings": ["In₆WO₁₂'s bare levels, and so the dipole, are those of its partly filled plane, and may be far from a real surface's. So may the line-up, where the crystals hardly bond.", "The joined cell has rearranged, moving an atom of O in CaCO₃ by 1.7 Å, and another search could end elsewhere.", "Alone, the slab of CaCO₃ has rearranged, moving an atom of O by 2.1 Å. Its bare levels are that slab's, and the work is measured against it."]}, "run_times": ["structure search with the learned potential PET-MAD and D3 (253 atoms): 1,310 s on 16 vCPUs (AMD EPYC).", "r²SCAN+rVV10 potentials and edges of a bulk crystal in our DFT code, 2 runs (10 to 19 atoms): 9 to 12 s each on 16 vCPUs (Intel Xeon).", "HSE06 band edges of a bulk crystal in our DFT code (19 atoms): 12 s on 60 vCPUs (AMD EPYC).", "HSE06 band edges of a bulk crystal in our DFT code (10 atoms): 6 s on 16 vCPUs (AMD EPYC).", "r²SCAN+rVV10 relaxation of a slab in our DFT code, 5 runs (120 to 253 atoms): 119 to 3,775 s each on 16 vCPUs (AMD EPYC, Intel Xeon).", "r²SCAN+rVV10 single point of a slab in our DFT code, 5 runs (120 to 253 atoms): 61 to 374 s each on 16 vCPUs (Intel Xeon)."]}